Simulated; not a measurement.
{"subject": "Diffusion of Al in place of Si, with one Si vacancy, along the (110) twin boundary of NiSi (MnP type)", "series": ["Vacancies, alone or with a guest, diffusing along the (110) twin boundary of NiSi (MnP type), in which the moving element changes", "Diffusion of Al in place of Si, with one Si vacancy, along grain boundaries of NiSi (MnP type), in which the boundary changes"], "method": "Plane-wave PAW r²SCAN, at a cutoff of 480 eV, with no spin–orbit coupling, zero-point energy, tunnelling or entropy. The periodic cell has 144 sites and one defect, 8.3 Å from its images. Its size is fixed, as are the atoms at its second boundary, 12.5 Å away. The perfect crystal's cell has 96 sites, and meshes that are about as dense. A learned potential proposed the defect's forms and the hops between them, some of several atoms at once, within about 4.5 Å of the boundary. An optimiser of ours then relaxed on r²SCAN's forces the forms that might be lowest, and the forms and saddles of the lowest routes, aiming at 0.03 eV/Å, on 6 k-points and with a Gaussian smearing of 0.25 eV. Those runs had no spin. It passed by those of the host's hops that the potential, corrected by the case's DFT results, put about 0.3 eV or more under their route's top. Hops in which atoms pass from site to site in a ring round the cell, or that take an antisite about half its width from the rest of the defect, were left out. Each relaxed hop was traced from end to end, in steps that move no atom by more than about 1 Å, so a short one may have no points but its ends and its top. No frequencies were calculated. Each energy is a single point on 36 k-points, with a search for lower electronic states, extrapolated from a smearing of 0.15 eV. There the program solves a few k-points and interpolates to the rest, and the search's trials take a coarser mesh. The other methods are such single points on r²SCAN's deciding structures, on 36 k-points, scaled to their own volume of NiSi: PBEsol (360 eV, lengths × 0.9978) and RPBE (360 eV, lengths × 1.0162). Lengths, charges and moments are r²SCAN's. A route is a chain of hops that carries Al on without end, at least partly along the named direction, and its migration barrier is its highest point over that defect's lowest form. A guest and its vacancy or extra atom travel together, within about half the cell's width, so routes on which they part are left out. Of the host's atoms only Si was sent from site to site, so forms and routes with antisites weren't sought, though any that turned up count. They could raise or lower the barrier. Each migration barrier counts from the lowest state in its own cell, so where the boundary binds the mover it can have a higher one than the crystal and still carry more.", "known_errors": "In random cases without a gap, a second search, twice as hard and on another potential, changed the easiest direction's value by 0.03 eV on average (2% of the mean value), and by over 0.1 eV in 4 of 32, and the other direction's by 0.02 eV on average (1% of the mean value), and by over 0.1 eV in 3 of 32. In tests, mostly of metals' grain boundaries, a new search in a cell of about twice the area changed the easiest direction's value by 0.15 eV on average (8% of the mean value), and by over 0.1 eV in 7 of 12, and the other direction's by 0.13 eV on average (6% of the mean value), and by over 0.1 eV in 3 of 11. One ordered boundary or interface at 0 K isn't a real one, which is more disordered and has many routes. ", "lab_check": "Too few measurements could be compared to pass or fail our migration barriers in conducting compounds. The mean error of r²SCAN was 1.56 eV for 3 loosely measured activation energies of guests in films of TiN (205% of their size, with all of ours too high). Such measurements disagree widely, and a film may have open gaps between its grains.", "clean_boundary": {"method": "r²SCAN", "crystal": "MnP type", "disorientation_deg": 66.63, "energy_J_m2": 0.647, "excess_volume_A": -0.05, "work_of_separation_J_m2": 3.24, "roomiest_hole_radius_A": 1.94, "roomiest_hole_radius_in_the_bulk_A": 1.93, "repeat_in_coincidence_cells": 1, "found_by": "A search of 999 trials on interatomic potentials, ranked by the learned PET-MAD, varied the grains' slide, the boundary's number of atoms and its repeat, at the crystal's composition. r²SCAN relaxed the lowest candidates, and this is the lowest of those that ended soundly, or the simplest that ties with it."}, "in_the_perfect_crystal": [{"defect": "Al in place of Si, with one Si vacancy", "searched": {"PET-MAD": {"starts": 53, "forms": 34, "paths": 247}, "r²SCAN": {"forms": 21, "paths": 2, "further_tops_looked_at": 9}}, "forms": [{"form": "A", "Al": {"neighbours_A": {"Ni": [2.37, 2.37, 2.38, 2.43, 2.44, 2.47], "Si": [2.68, 2.68]}, "next_atom_beyond_those_A": 3.06, "Voronoi_volume_A3": 13.1, "from_the_nearest_Si_site_A": 0.11, "Bader_charge_e": 1.99}, "emptiest_Si_site_before_it_was_emptied": {"neighbours_A": {"Ni": [2.26, 2.31, 2.31, 2.36, 2.39, 2.39], "Si": [2.65, 2.65]}, "next_atom_beyond_those_A": 3.16, "Voronoi_volume_A3": 12.3}, "nearest_atom_to_that_site_now_A": 2.25, "Al_to_that_A": 5.16, "over_the_lowest_form_eV": {"r²SCAN": 0.0}}, {"form": "B", "Al": {"neighbours_A": {"Ni": [2.36, 2.38, 2.38, 2.43, 2.45, 2.48], "Si": [2.68, 2.69]}, "next_atom_beyond_those_A": 3.04, "Voronoi_volume_A3": 13.1, "from_the_nearest_Si_site_A": 0.13, "Bader_charge_e": 1.99}, "emptiest_Si_site_before_it_was_emptied": {"neighbours_A": {"Ni": [2.26, 2.31, 2.31, 2.36, 2.39, 2.39], "Si": [2.65, 2.65]}, "next_atom_beyond_those_A": 3.16, "Voronoi_volume_A3": 12.3}, "nearest_atom_to_that_site_now_A": 2.24, "Al_to_that_A": 4.53, "over_the_lowest_form_eV": {"r²SCAN": 0.02}}, {"form": "C", "Al": {"neighbours_A": {"Ni": [2.37, 2.37, 2.37, 2.43, 2.43, 2.46], "Si": [2.67, 2.68]}, "next_atom_beyond_those_A": 3.05, "Voronoi_volume_A3": 13.1, "from_the_nearest_Si_site_A": 0.09, "Bader_charge_e": 1.99}, "emptiest_Si_site_before_it_was_emptied": {"neighbours_A": {"Ni": [2.26, 2.31, 2.31, 2.36, 2.39, 2.39], "Si": [2.65, 2.65]}, "next_atom_beyond_those_A": 3.16, "Voronoi_volume_A3": 12.3}, "nearest_atom_to_that_site_now_A": 2.24, "Al_to_that_A": 5.83, "over_the_lowest_form_eV": {"r²SCAN": 0.05}}, {"form": "D", "Al": {"neighbours_A": {"Ni": [2.33, 2.4, 2.4, 2.42, 2.45, 2.58], "Si": [2.6]}, "next_atom_beyond_those_A": 2.93, "Voronoi_volume_A3": 14.2, "from_the_nearest_Si_site_A": 0.19, "Bader_charge_e": 1.94}, "emptiest_Si_site_before_it_was_emptied": {"neighbours_A": {"Ni": [2.26, 2.31, 2.31, 2.36, 2.39, 2.39], "Si": [2.65, 2.65]}, "next_atom_beyond_those_A": 3.16, "Voronoi_volume_A3": 12.3}, "nearest_atom_to_that_site_now_A": 2.25, "Al_to_that_A": 2.47, "over_the_lowest_form_eV": {"r²SCAN": 0.09}}, {"form": "E", "Al": {"neighbours_A": {"Ni": [2.35, 2.38, 2.39, 2.43, 2.43, 2.46], "Si": [2.66, 2.67]}, "next_atom_beyond_those_A": 3.07, "Voronoi_volume_A3": 13.1, "from_the_nearest_Si_site_A": 0.06, "Bader_charge_e": 1.99}, "emptiest_Si_site_before_it_was_emptied": {"neighbours_A": {"Ni": [2.26, 2.31, 2.31, 2.36, 2.39, 2.39], "Si": [2.65, 2.65]}, "next_atom_beyond_those_A": 3.16, "Voronoi_volume_A3": 12.3}, "nearest_atom_to_that_site_now_A": 2.26, "Al_to_that_A": 3.38, "over_the_lowest_form_eV": {"r²SCAN": 0.13}}, {"form": "F", "Al": {"neighbours_A": {"Ni": [2.36, 2.37, 2.37, 2.39, 2.46, 2.48], "Si": [2.62, 2.68]}, "next_atom_beyond_those_A": 3.03, "Voronoi_volume_A3": 12.9, "from_the_nearest_Si_site_A": 0.11, "Bader_charge_e": 2.0}, "emptiest_Si_site_before_it_was_emptied": {"neighbours_A": {"Ni": [2.26, 2.31, 2.31, 2.36, 2.39, 2.39], "Si": [2.65, 2.65]}, "next_atom_beyond_those_A": 3.16, "Voronoi_volume_A3": 12.3}, "nearest_atom_to_that_site_now_A": 2.26, "Al_to_that_A": 3.32, "over_the_lowest_form_eV": {"r²SCAN": 0.14}}], "main_hops": [{"hop": 1, "between_forms": ["D", "D"], "atoms_that_move_A": [["Al", 2.3]], "Al_at_the_top": {"neighbours_A": {"Ni": [2.21, 2.21]}, "next_atom_beyond_those_A": 2.67, "Voronoi_volume_A3": 15.1, "Bader_charge_e": 1.87}, "top_over_its_two_ends_eV": {"r²SCAN": [0.54, 0.54]}, "top_over_the_lowest_form_eV": {"r²SCAN": 0.63}}, {"hop": 2, "between_forms": ["E", "F"], "atoms_that_move_A": [["Si", 3.2]], "Si_at_the_top": {"neighbours_A": {"Ni": [2.16, 2.17, 2.19, 2.32], "Si": [2.29], "Al": [2.55]}, "next_atom_beyond_those_A": 2.88, "Voronoi_volume_A3": 12.9, "Bader_charge_e": 0.3}, "top_over_its_two_ends_eV": {"r²SCAN": [1.31, 1.3]}, "top_over_the_lowest_form_eV": {"r²SCAN": 1.44}}], "lowest_route_in_any_direction": {"hops_in_a_repeat": 14, "repeat_A": 3.35, "highest_hop": 2, "migration_barrier_eV": {"r²SCAN": 1.44, "PBEsol": 1.53, "RPBE": 1.34}}}], "at_the_boundary": [{"defect": "Al in place of Si, with one Si vacancy", "searched": {"PET-MAD": {"starts": 146, "forms": 113, "paths": 400}, "r²SCAN": {"forms": 8, "paths": 4, "further_tops_looked_at": 3}}, "forms": [{"form": "A", "Al": {"height_A": 0.15, "neighbours_A": {"Ni": [2.37, 2.42, 2.5, 2.57, 2.61, 2.63, 2.65, 2.9], "Si": [2.59, 2.75]}, "next_atom_beyond_those_A": 3.09, "Voronoi_volume_A3": 13.9, "from_the_nearest_Si_site_A": 0.41, "Bader_charge_e": 1.85}, "emptiest_Si_site_before_it_was_emptied": {"height_A": 0.97, "neighbours_A": {"Ni": [2.28, 2.29, 2.29, 2.31, 2.33], "Si": [2.5, 2.54, 2.6]}, "next_atom_beyond_those_A": 3.17, "Voronoi_volume_A3": 12.1}, "nearest_atom_to_that_site_now_A": 2.09, "Al_to_that_A": 2.09, "over_the_lowest_form_eV": {"r²SCAN": 0.0}}, {"form": "B", "Al": {"height_A": 0.44, "neighbours_A": {"Ni": [2.38, 2.4, 2.4, 2.42, 2.49, 2.65, 2.66], "Si": [2.51, 2.62, 2.67]}, "next_atom_beyond_those_A": 3.14, "Voronoi_volume_A3": 12.4, "from_the_nearest_Si_site_A": 0.06, "Bader_charge_e": 2.03}, "emptiest_Si_site_before_it_was_emptied": {"height_A": 0.97, "neighbours_A": {"Ni": [2.28, 2.29, 2.29, 2.31, 2.33], "Si": [2.5, 2.54, 2.6]}, "next_atom_beyond_those_A": 3.17, "Voronoi_volume_A3": 12.1}, "nearest_atom_to_that_site_now_A": 2.23, "Al_to_that_A": 3.79, "over_the_lowest_form_eV": {"r²SCAN": 0.06}}, {"form": "C", "Al": {"height_A": 0.39, "neighbours_A": {"Ni": [2.37, 2.4, 2.4, 2.43, 2.52, 2.6, 2.64], "Si": [2.53, 2.61, 2.64]}, "next_atom_beyond_those_A": 3.21, "Voronoi_volume_A3": 12.3, "from_the_nearest_Si_site_A": 0.06, "Bader_charge_e": 2.02}, "emptiest_Si_site_before_it_was_emptied": {"height_A": 0.97, "neighbours_A": {"Ni": [2.28, 2.29, 2.29, 2.31, 2.33], "Si": [2.5, 2.54, 2.6]}, "next_atom_beyond_those_A": 3.17, "Voronoi_volume_A3": 12.1}, "nearest_atom_to_that_site_now_A": 2.21, "Al_to_that_A": 3.87, "over_the_lowest_form_eV": {"r²SCAN": 0.08}}, {"form": "D", "Al": {"height_A": 1.86, "neighbours_A": {"Ni": [2.32, 2.33, 2.43, 2.46, 2.5, 2.5], "Si": [2.61, 2.65]}, "next_atom_beyond_those_A": 2.99, "Voronoi_volume_A3": 12.9, "from_the_nearest_Si_site_A": 0.25, "Bader_charge_e": 1.98}, "emptiest_Si_site_before_it_was_emptied": {"height_A": 0.41, "neighbours_A": {"Ni": [2.31, 2.33, 2.35, 2.35, 2.44, 2.64, 2.64], "Si": [2.5, 2.6, 2.66]}, "next_atom_beyond_those_A": 3.26, "Voronoi_volume_A3": 11.8}, "nearest_atom_to_that_site_now_A": 2.26, "Al_to_that_A": 3.05, "over_the_lowest_form_eV": {"r²SCAN": 0.39}}, {"form": "E", "Al": {"height_A": 0.42, "neighbours_A": {"Ni": [2.37, 2.39, 2.42, 2.42, 2.46, 2.66, 2.67], "Si": [2.5, 2.6, 2.64]}, "next_atom_beyond_those_A": 3.28, "Voronoi_volume_A3": 12.3, "from_the_nearest_Si_site_A": 0.03, "Bader_charge_e": 1.99}, "emptiest_Si_site_before_it_was_emptied": {"height_A": 1.93, "neighbours_A": {"Ni": [2.28, 2.29, 2.3, 2.34, 2.36, 2.4], "Si": [2.59, 2.66]}, "next_atom_beyond_those_A": 3.16, "Voronoi_volume_A3": 12.0}, "nearest_atom_to_that_site_now_A": 2.22, "Al_to_that_A": 3.23, "over_the_lowest_form_eV": {"r²SCAN": 0.48}}], "main_hops": [{"hop": 1, "between_forms": ["B", "E"], "atoms_that_move_A": [["Si", 3.11]], "Si_at_the_top": {"height_A": 1.56, "neighbours_A": {"Ni": [2.14, 2.17, 2.17, 2.3], "Si": [2.31, 2.53]}, "next_atom_beyond_those_A": 3.0, "Voronoi_volume_A3": 12.6, "Bader_charge_e": 0.53}, "top_over_its_two_ends_eV": {"r²SCAN": [1.66, 1.24]}, "top_over_the_lowest_form_eV": {"r²SCAN": 1.72}}, {"hop": 2, "between_forms": ["D", "E"], "atoms_that_move_A": [["Al", 3.02]], "Al_at_the_top": {"height_A": 1.3, "neighbours_A": {"Ni": [2.16, 2.19]}, "next_atom_beyond_those_A": 2.48, "Voronoi_volume_A3": 15.5, "Bader_charge_e": 1.92}, "top_over_its_two_ends_eV": {"r²SCAN": [1.35, 1.26]}, "top_over_the_lowest_form_eV": {"r²SCAN": 1.75}}, {"hop": 3, "between_forms": ["C", "one that isn't listed"], "atoms_that_move_A": [["Si", 3.11]], "Si_at_the_top": {"height_A": 1.55, "neighbours_A": {"Ni": [2.16, 2.16, 2.18, 2.33], "Si": [2.32, 2.54]}, "next_atom_beyond_those_A": 2.92, "Voronoi_volume_A3": 12.7, "Bader_charge_e": 0.51}, "top_over_the_lowest_form_eV": {"r²SCAN": 1.76}}], "lowest_route_along_[001]": {"hops_in_a_repeat": 16, "repeat_A": {"[001]": 5.57, "[1-10]": 6.11}, "highest_hop": 3, "migration_barrier_eV": {"r²SCAN": 1.76, "PBEsol": 1.83, "RPBE": 1.6}}, "lowest_route_along_[1-10]": {"hops_in_a_repeat": 16, "repeat_A": {"[001]": 5.57, "[1-10]": 6.11}, "highest_hop": 3, "migration_barrier_eV": {"r²SCAN": 1.76, "PBEsol": 1.83, "RPBE": 1.6}}}], "result": {"in the perfect crystal": {"migration_barrier_eV": {"r²SCAN": 1.44, "PBEsol": 1.53, "RPBE": 1.34}}, "along [001]": {"migration_barrier_eV": {"r²SCAN": 1.76, "PBEsol": 1.83, "RPBE": 1.6}}, "along [1-10]": {"migration_barrier_eV": {"r²SCAN": 1.76, "PBEsol": 1.83, "RPBE": 1.6}}, "segregation_energy_eV_negative_if_bound": {"r²SCAN": -0.94, "PBEsol": -1.0, "RPBE": -0.83}, "easiest_top_over_the_lowest_state_in_the_perfect_crystal_eV": {"r²SCAN": 0.82, "PBEsol": 0.84, "RPBE": 0.77}, "easiest_direction_less_the_perfect_crystal_eV": {"r²SCAN": 0.31, "PBEsol": 0.3, "RPBE": 0.26}, "agreement": "The methods agree on the sign. In r²SCAN, PBEsol and RPBE the migration barrier is higher along the boundary. They span 0.05 eV, or 16% of the largest.", "with_the_segregation_energy_counted": {"about": "That difference plus the segregation energy is the change in the activation energy of the flux that this defect carries, while it's dilute and in equilibrium with the perfect crystal. A strongly bound one soon fills its sites, and then gains less. Another defect may carry more.", "easiest_direction_less_the_perfect_crystal_eV": {"r²SCAN": -0.62, "PBEsol": -0.69, "RPBE": -0.57}, "agreement": "The methods agree on the sign. In r²SCAN, PBEsol and RPBE that flux has a lower activation energy along the boundary. They span 0.12 eV, or 17% of the largest."}, "log10_rates": {"about": "The common logarithm of (kT/h) exp(−E/kT), per second, with that migration barrier as E. The prefactor is assumed, and entropies and correlation are left out, so it may be off by a few powers of ten. It's for a defect that is already there.", "at_100_C": {"easiest direction": {"r²SCAN": -10.9, "PBEsol": -11.8, "RPBE": -8.7, "spread": 3.1}, "perfect crystal": {"r²SCAN": -6.6, "PBEsol": -7.8, "RPBE": -5.2, "spread": 2.6}}, "at_400_C": {"easiest direction": {"r²SCAN": -0.0, "PBEsol": -0.6, "RPBE": 1.2, "spread": 1.8}, "perfect crystal": {"r²SCAN": 2.4, "PBEsol": 1.7, "RPBE": 3.1, "spread": 1.4}}}}, "structures": {"of": "Al in place of Si, with one Si vacancy, at the boundary, relaxed in r²SCAN", "cell_A": [[5.5689, 6.1081, 0.0], [-5.5689, 6.1081, 0.0], [0.0, 0.0, 25.0817]], "boundary_at_z_A": 12.54, "symbols": "Ni Ni Ni Ni Ni Ni Ni Ni Ni Ni Ni Ni Si Si Si Si Si Si Si Si Si Si Si Si Ni Ni Ni Ni Ni Ni Ni Ni Ni Ni Ni Ni Ni Ni Ni Ni Ni Ni Ni Ni Ni Ni Ni Ni Ni Ni Ni Ni Ni Ni Ni Ni Ni Ni Ni Ni Ni Ni Ni Ni Ni Ni Ni Ni Ni Ni Ni Ni Ni Ni Ni Ni Ni Ni Ni Ni Ni Ni Ni Ni Si Si Si Si Si Si Si Si Si Si Si Si Si Si Si Si Si Si Si Si Si Si Si Si Si Si Si Si Si Si Si Si Si Si Si Si Si Si Si Si Si Si Si Si Si Si Si Si Si Si Si Si Si Si Si Si Si Si Al", "lowest_form_A": [[5.26, 5.53, 0.01], [3.11, 4.83, 1.3], [0.39, 1.62, 1.34], [3.17, 4.68, 23.75], [0.33, 1.78, 23.78], [2.47, 2.48, 25.08], [5.26, 11.64, 0.01], [3.11, 10.94, 1.3], [0.39, 7.73, 1.34], [3.17, 10.78, 23.75], [0.33, 7.89, 23.78], [2.47, 8.59, 25.08], [4.61, 3.31, 0.41], [3.81, 0.9, 0.97], [0.95, 5.47, 1.93], [3.74, 2.42, 23.15], [1.02, 3.96, 24.11], [1.82, 0.26, 24.67], [4.61, 9.42, 0.41], [3.81, 7.01, 0.97], [0.95, 11.58, 1.93], [3.74, 8.52, 23.15], [1.02, 10.06, 24.11], [1.82, 6.37, 24.67], [5.22, 3.76, 2.74], [2.46, 0.79, 2.87], [0.34, 5.92, 4.18], [3.13, 2.94, 4.21], [5.24, 1.96, 5.57], [2.45, 5.08, 5.6], [0.34, 4.08, 6.95], [3.13, 1.1, 7.05], [5.22, 0.15, 8.38], [2.45, 3.25, 8.36], [0.33, 2.27, 9.69], [3.14, 5.39, 9.78], [2.37, 1.39, 11.23], [5.23, 4.39, 11.15], [3.19, 3.58, 12.55], [0.29, 0.55, 12.56], [2.51, 1.18, 13.8], [5.14, 4.51, 13.88], [0.34, 2.3, 15.26], [3.1, 5.28, 15.41], [5.23, 0.16, 16.67], [2.44, 3.13, 16.72], [0.34, 4.12, 18.06], [3.12, 1.0, 18.1], [5.24, 2.01, 19.48], [2.44, 5.0, 19.53], [0.34, 5.98, 20.87], [3.13, 2.86, 20.91], [5.24, 3.84, 22.21], [2.44, 0.7, 22.34], [5.22, 9.87, 2.74], [2.46, 6.9, 2.87], [0.35, 12.04, 4.17], [3.13, 9.05, 4.21], [5.23, 8.06, 5.54], [2.45, 11.19, 5.58], [0.35, 10.19, 6.96], [3.12, 7.2, 7.02], [5.23, 6.22, 8.35], [2.46, 9.37, 8.4], [0.32, 8.32, 9.85], [3.14, 11.53, 9.8], [2.4, 7.51, 11.2], [5.3, 10.39, 11.22], [3.12, 9.74, 12.51], [0.37, 6.47, 12.47], [2.44, 7.32, 13.8], [5.23, 10.49, 13.85], [0.33, 8.44, 15.26], [3.13, 11.4, 15.33], [5.23, 6.27, 16.69], [2.44, 9.26, 16.7], [0.34, 10.23, 18.06], [3.12, 7.1, 18.1], [5.23, 8.11, 19.48], [2.45, 11.1, 19.52], [0.34, 12.09, 20.87], [3.13, 8.96, 20.9], [5.24, 9.95, 22.21], [2.44, 6.81, 22.34], [1.89, 3.08, 2.25], [4.67, 1.54, 3.29], [3.72, 5.17, 3.65], [0.94, 3.66, 4.66], [1.87, 1.23, 5.11], [4.64, 5.8, 6.09], [3.73, 3.36, 6.48], [0.93, 1.83, 7.47], [1.83, 5.51, 7.88], [4.67, 3.94, 8.94], [3.7, 1.57, 9.4], [0.92, 6.04, 10.28], [1.94, 3.63, 10.62], [3.74, 5.82, 12.11], [1.05, 2.72, 12.91], [1.8, 5.11, 13.51], [4.69, 0.6, 14.37], [3.7, 2.98, 14.75], [0.89, 4.53, 15.8], [1.87, 0.9, 16.13], [4.63, 2.42, 17.17], [3.71, 4.84, 17.62], [0.93, 0.29, 18.59], [1.86, 2.72, 18.99], [4.65, 4.27, 19.98], [3.72, 0.6, 20.41], [0.93, 2.1, 21.43], [1.88, 4.58, 21.8], [4.68, 0.02, 22.83], [1.89, 9.19, 2.25], [4.66, 7.64, 3.28], [3.72, 11.27, 3.64], [0.94, 9.77, 4.66], [1.86, 7.34, 5.11], [4.64, 11.92, 6.1], [3.71, 9.48, 6.48], [0.91, 7.97, 7.54], [1.85, 11.61, 7.88], [4.65, 10.12, 8.91], [3.69, 7.63, 9.27], [0.9, 12.21, 10.29], [1.84, 9.82, 10.62], [4.54, 8.24, 11.59], [3.76, 11.97, 12.1], [1.72, 11.22, 13.45], [4.59, 6.73, 14.46], [3.64, 9.09, 14.72], [0.91, 10.66, 15.77], [1.85, 7.04, 16.14], [4.63, 8.53, 17.17], [3.71, 10.97, 17.59], [0.92, 6.39, 18.59], [1.87, 8.83, 18.98], [4.64, 10.38, 19.97], [3.72, 6.7, 20.41], [0.93, 8.21, 21.43], [1.88, 10.69, 21.8], [4.68, 6.13, 22.84], [6.22, 2.7, 12.69]], "top_of_the_easiest_route_A": [[5.26, 5.53, 0.01], [3.11, 4.83, 1.3], [0.39, 1.62, 1.34], [3.17, 4.68, 23.75], [0.33, 1.78, 23.78], [2.47, 2.48, 25.08], [5.26, 11.64, 0.01], [3.11, 10.94, 1.3], [0.39, 7.73, 1.34], [3.17, 10.78, 23.75], [0.33, 7.89, 23.78], [2.47, 8.59, 25.08], [4.61, 3.31, 0.41], [3.81, 0.9, 0.97], [0.95, 5.47, 1.93], [3.74, 2.42, 23.15], [1.02, 3.96, 24.11], [1.82, 0.26, 24.67], [4.61, 9.42, 0.41], [3.81, 7.01, 0.97], [0.95, 11.58, 1.93], [3.74, 8.52, 23.15], [1.02, 10.06, 24.11], [1.82, 6.37, 24.67], [5.22, 3.77, 2.74], [2.45, 0.8, 2.87], [0.34, 5.94, 4.17], [3.13, 2.95, 4.21], [5.23, 1.98, 5.55], [2.45, 5.1, 5.59], [0.34, 4.1, 6.96], [3.12, 1.12, 7.01], [5.24, 0.14, 8.34], [2.45, 3.27, 8.41], [0.32, 2.28, 9.78], [3.12, 5.44, 9.79], [2.46, 1.47, 11.13], [5.28, 4.34, 11.26], [3.07, 3.62, 12.58], [0.43, 0.74, 12.32], [2.5, 1.33, 13.76], [5.14, 4.32, 13.86], [0.38, 2.3, 15.18], [3.12, 5.25, 15.27], [5.25, 0.13, 16.67], [2.46, 3.13, 16.76], [0.34, 4.11, 18.04], [3.13, 0.98, 18.13], [5.24, 1.99, 19.49], [2.44, 4.98, 19.51], [0.34, 5.98, 20.87], [3.12, 2.84, 20.91], [5.24, 3.84, 22.21], [2.44, 0.7, 22.34], [5.22, 9.88, 2.74], [2.46, 6.91, 2.87], [0.34, 12.04, 4.17], [3.13, 9.06, 4.21], [5.23, 8.09, 5.56], [2.45, 11.21, 5.59], [0.34, 10.21, 6.98], [3.13, 7.22, 7.03], [5.21, 6.27, 8.35], [2.45, 9.39, 8.41], [0.35, 8.42, 9.69], [3.13, 11.54, 9.8], [2.35, 7.59, 11.22], [5.22, 10.47, 11.26], [3.07, 9.76, 12.65], [0.27, 6.67, 12.51], [2.39, 7.41, 13.83], [5.14, 10.55, 13.88], [0.33, 8.34, 15.29], [3.06, 11.34, 15.26], [5.26, 6.26, 16.67], [2.44, 9.24, 16.75], [0.34, 10.22, 18.12], [3.13, 7.1, 18.09], [5.23, 8.1, 19.46], [2.46, 11.08, 19.51], [0.34, 12.08, 20.86], [3.14, 8.96, 20.91], [5.24, 9.95, 22.21], [2.44, 6.8, 22.34], [1.89, 3.08, 2.25], [4.66, 1.54, 3.28], [3.72, 5.18, 3.64], [0.94, 3.68, 4.66], [1.85, 1.25, 5.1], [4.64, 5.82, 6.09], [3.71, 3.39, 6.49], [0.92, 1.86, 7.5], [1.85, 5.52, 7.89], [4.65, 4.04, 8.95], [3.73, 1.56, 9.25], [0.89, 6.1, 10.3], [1.87, 3.76, 10.65], [4.54, 2.18, 11.58], [0.94, 2.85, 12.89], [1.69, 5.22, 13.5], [4.62, 0.58, 14.45], [3.67, 2.97, 14.83], [0.93, 4.5, 15.79], [1.87, 0.92, 16.19], [4.65, 2.39, 17.22], [3.72, 4.87, 17.56], [0.92, 0.27, 18.58], [1.85, 2.71, 19.0], [4.62, 4.26, 19.98], [3.72, 0.57, 20.42], [0.92, 2.09, 21.43], [1.88, 4.58, 21.79], [4.68, 0.02, 22.84], [1.89, 9.19, 2.25], [4.66, 7.65, 3.28], [3.72, 11.28, 3.64], [0.94, 9.79, 4.66], [1.86, 7.36, 5.11], [4.64, 11.93, 6.08], [3.71, 9.49, 6.49], [0.94, 7.96, 7.47], [1.84, 11.64, 7.89], [4.65, 10.12, 8.93], [3.68, 7.66, 9.32], [0.91, 12.19, 10.26], [1.87, 9.85, 10.69], [4.45, 8.3, 11.67], [3.63, 11.96, 12.22], [0.95, 8.89, 12.96], [6.7, 5.8, 14.09], [3.7, 8.99, 14.8], [0.78, 10.48, 15.88], [1.94, 6.99, 16.1], [4.66, 8.48, 17.11], [3.71, 10.96, 17.55], [0.94, 6.38, 18.58], [1.87, 8.8, 19.01], [4.65, 10.37, 19.96], [3.72, 6.7, 20.41], [0.94, 8.21, 21.44], [1.89, 10.68, 21.79], [4.68, 6.13, 22.83], [3.84, 5.92, 12.42]]}, "run_times": ["search for forms and paths on the learned potential PET-MAD (143 atoms): 1,393 s on 16 vCPUs (Intel Xeon).", "r²SCAN relaxations of forms, paths and saddles in the DFT code, 6 runs (143 atoms): 11 to 56 s each on one H100.", "force constants on the learned potential PET-MAD, from which DFT's optimiser starts, 5 runs (143 atoms): 49 to 131 s each on 8 vCPUs (AMD EPYC, Intel Xeon).", "search for forms and paths on the learned potential PET-MAD, 9 runs (95 to 143 atoms): 2 to 1,143 s each on 8 vCPUs (AMD EPYC, Intel Xeon).", "r²SCAN single point, with a search for lower electronic states, in the DFT code, 8 runs (143 atoms): 37 to 48 s each on one H100.", "PBEsol stresses of the perfect crystal, for its lattice, in the DFT code (8 atoms): 54 s on 16 vCPUs (AMD EPYC).", "PBEsol single point, with a search for lower electronic states, in the DFT code, 4 runs (143 atoms): 22 to 33 s each on one H100.", "RPBE stresses of the perfect crystal, for its lattice, in the DFT code (8 atoms): 49 s on 16 vCPUs (AMD EPYC).", "RPBE single point, with a search for lower electronic states, in the DFT code, 4 runs (143 atoms): 20 to 32 s each on one H100.", "r²SCAN single point, with a search for lower electronic states, in the DFT code (144 atoms): 32 s on one H200.", "PBEsol single point, with a search for lower electronic states, in the DFT code (144 atoms): 21 s on one H200.", "RPBE single point, with a search for lower electronic states, in the DFT code (144 atoms): 19 s on one H200.", "r²SCAN relaxations of forms, paths and saddles in the DFT code, 20 runs (95 atoms): 109 to 560 s each on 8 vCPUs (AMD EPYC, AMD EPYC 9755, Intel Xeon, Intel Xeon 6975P-C).", "r²SCAN single point, with a search for lower electronic states, in the DFT code, 9 runs (95 to 96 atoms): 413 to 704 s each on 8 vCPUs (AMD EPYC, AMD EPYC 9755).", "PBEsol single point, with a search for lower electronic states, in the DFT code, 4 runs (95 to 96 atoms): 172 to 268 s each on 8 vCPUs (AMD EPYC, AMD EPYC 9755).", "RPBE single point, with a search for lower electronic states, in the DFT code, 4 runs (95 to 96 atoms): 156 to 270 s each on 8 vCPUs (AMD EPYC, AMD EPYC 9755, Intel Xeon 6975P-C)."]}